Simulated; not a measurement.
{"reaction": "Mo(CH2CHCH2)Cp(CO)2 + N2H4 → Mo(NH2NH)Cp(CO)2 + CH3CHCH2", "what": "Protolysis in the gas: the NH2NH of N2H4 takes the place of CH2CHCH2 on Mo, and that leaves with its H.", "abbreviations": {"Cp": "cyclopentadienyl, C5H5", "CH2CHCH2": "allyl"}, "about": "One reaction of two uncharged molecules in the gas. The first is a precursor for atomic layer or chemical vapour deposition, a fragment of one or the product of its earlier exchanges, and the other a co-reactant, etchant, by-product or radical that it may meet. Such reactions run where doses overlap, and are only analogues of those on a surface. The reaction was listed by rule, so the same pair may react faster in another way, and its molecules may never have been made. Each is taken as a monomer, though some, such as BH3 and many of Al's, dimerise. Formulas show which atoms are joined, and no multiple bonds.", "method": {"program": "PySCF 2.15.1, in Gaussian basis sets with density fitting. Elements beyond Kr have scalar-relativistic core potentials, and lighter ones no relativity.", "search": "The learned potential OrbMol-v2 searched each molecule's shapes, conformers and spins. It sought the path from random guesses with the bonds half made, and by drawing the free molecules together, and followed each saddle down on both sides. Isomers of one complex are taken to interconvert freely.", "structures": "The lowest few forms of each molecule and the lowest path's saddles were relaxed in ωB97X-D3(BJ), in def2-TZVP with def2-SVP on C and H. So were that path's intermediates, and the reactants' complex and the deepest one where the potential binds them by over 34 kJ/mol, in one whole spin. That functional also gave the harmonic vibrations (by finite differences), the dipoles, the Mayer bond orders and the Hirshfeld charges, whose free atoms are spherical, spin-restricted Hartree–Fock ones.", "energies": "Single points on those structures in def2-TZVPD, with no counterpoise correction. ωB97M-V is the main method, and each molecule has the spin that is lowest in it. Open shells are unrestricted, and so is a singlet saddle, pair's complex or molecule with a partly filled d shell, where ωB97X-D3(BJ) finds that lower. Those states were tested for stability only in that functional, from which the others start. The d⁰ molecules of Cr, Ru and Os were tested too, unless a doubt says otherwise, but are taken as open shells only where all four functionals prefer that by 8 kJ/mol or more, since exact exchange favours it. Other singlet molecules are restricted and untested. r²SCAN has no exact exchange, and usually puts barriers too low. Spin–orbit coupling is left out, but for the levels of free O, OH and halogen atoms, which are from separate first-order PBE0 runs in our DFT code.", "thermal_terms": "Ideal gases at 1 bar, of rigid rotors with unscaled harmonic vibrations, each in one conformer. The entropy of modes under about 100 cm⁻¹ is damped by Grimme's formula. All the methods share these terms.", "rates": "Transition-state theory from the free reactants over each saddle, with Eckart's tunnelling. That is in series with their meeting, as hard spheres 5 Å across, and with the products' parting, by detailed balance with such a meeting (or for a single product, with its falling apart at kT/h). They're forward rates, in the limit of high pressure, with any complex in a steady state. An error of 10 kJ/mol changes one eightfold at 300 °C. The shared entropies' error can be tenfold too, and isn't in the spread."}, "known_errors": ["Against measurements on small molecules, ωB97M-V missed three of our five marks. Its reaction enthalpies are off by 7 kJ/mol on average (8%) in 27 cases with no transition metal, which passed, and by 20 (24%) in 14 with one, which missed. Its 16 rates of abstraction are off threefold on average, which passed. Its 12 other rates are off twentyfold, and their changes between like cases by 106%, which missed. The worst are its only two of transition metals: Ti(NMe2)4 with NH3 is ten million times too slow, for no known reason, and Fe(CO)4 with H2, which changes spin, 20,000 times too fast. Its 20 activation energies are off by 7 kJ/mol (42%), which missed. In that order CCSD(T), which lacks that Ti case, is off by 6%, 16%, elevenfold, eightfold and 21%. Four more cases have no calculated rate. Nearly all the rates are of silanes and germanes, and none is of Mo, W, Ru, Rh or Ir, nor of an exchange between centres, a silylation, an addition to an oxo or a transfer of O.", "In 47 random cases with a rate, most of them small, a separate search from other random starts gave one over ten times higher in 1 (2%), by 300,000 times, and over ten times lower in 2.", "DFT refines only the potential's lowest saddle for a stage, unless that fails. "], "molecules": {"Mo(CH2CHCH2)Cp(CO)2": {"spin": "singlet", "reacting_bonds": ["Mo–C 2.20 Å, order 0.59; summed over that group's 3 donor atoms, 1.98"], "charges_e": ["Mo +0.38"], "dipole_D": 3.95, "symmetry_number": 1}, "N2H4": {"spin": "singlet", "reacting_bonds": ["H–N 1.02 Å, order 0.99"], "dipole_D": 2.04, "symmetry_number": 2}, "Mo(NH2NH)Cp(CO)2": {"spin": "singlet", "reacting_bonds": ["Mo–N 2.10 Å, order 0.87; summed over that group's 2 donor atoms, 1.41"], "charges_e": ["Mo +0.38"], "dipole_D": 3.92, "symmetry_number": 1}, "CH3CHCH2": {"spin": "singlet", "reacting_bonds": ["H–C 1.10 Å, order 0.96"], "dipole_D": 0.39, "symmetry_number": 1}}, "reaction_enthalpy_at_298_K_kJ_mol": {"ωB97M-V": 13.4, "PW6B95-D3(BJ)": 11.0, "PBE0-D3(BJ)": 17.1, "r²SCAN-D4": 1.6, "range": "15.5 kJ/mol, 144% of their mean size", "signs": "too near zero to tell"}, "of_which_zero_point_kJ_mol": -2.6, "reaction_entropy_at_298_K_J_mol_K": 21.2, "ωB97M-V_reaction_free_energy_at_1_bar_kJ_mol": {"100 °C": 5.4, "200 °C": 3.1, "300 °C": 0.9, "400 °C": -1.4}, "paths": [{"whole_spin": "singlet", "tries": 292, "path": "The lowest found. A lower one may exist.", "stages": [{"saddle_between": "the reactants' complex and the products' complex, by descents on the potential, whose saddle is like this one", "imaginary_mode_cm-1": "928i", "enthalpy_over_the_free_reactants_at_298_K_kJ_mol": {"ωB97M-V": 113.8, "PW6B95-D3(BJ)": 109.8, "PBE0-D3(BJ)": 99.6, "r²SCAN-D4": 78.6, "range": "35.2 kJ/mol, 35% of their mean size", "signs": "agree"}, "of_which_zero_point_kJ_mol": -9.9, "entropy_at_298_K_J_mol_K": -163.5, "parting": ["Mo–C 2.51 Å, order 0.53; summed over that group's 3 donor atoms, 0.78", "H–N 1.44 Å, order 0.30"], "forming": ["Mo–N 2.14 Å, order 0.71", "H–C 1.26 Å, order 0.68"], "charge_on_the_first_reactants_atoms_e": 0.06, "structure_Å": "Mo 0.00 0.00 0.00; C -0.67 2.28 0.81; H -1.33 2.67 0.03; H -1.16 1.98 1.73; C 0.64 2.75 0.86; H 1.22 2.54 1.77; C 1.32 3.38 -0.23; H 2.30 3.80 -0.01; H 0.69 4.05 -0.84; C 0.96 -0.13 2.20; H 0.99 0.70 2.90; C 1.97 -0.44 1.24; H 2.91 0.09 1.10; C 1.54 -1.60 0.54; H 2.10 -2.14 -0.23; C 0.25 -1.99 1.06; H -0.32 -2.87 0.77; C -0.09 -1.07 2.09; H -0.99 -1.10 2.70; C -1.93 0.06 -0.07; O -3.09 0.02 -0.03; C -0.35 -1.08 -1.62; O -0.57 -1.75 -2.53; N 0.14 1.50 -2.75; H 0.32 2.48 -2.94; H -0.84 1.45 -2.47; N 0.90 1.14 -1.57; H 1.74 0.68 -1.93; H 1.36 2.35 -0.96"}]}], "rates": {"°C": [100, 200, 300, 400], "log10_rate_constant_cm3_per_molecule_and_s": {"ωB97M-V": [-30.7, -27.2, -25.0, -23.3], "PW6B95-D3(BJ)": [-30.1, -26.8, -24.6, -23.0], "PBE0-D3(BJ)": [-28.7, -25.7, -23.7, -22.2], "r²SCAN-D4": [-25.7, -23.4, -21.8, -20.6], "range": [5.0, 3.8, 3.2, 2.7]}, "ωB97M-V_log10_chance_per_collision": [-21.3, -17.9, -15.7, -14.1], "ωB97M-V_limited_at_300_°C_by": "a saddle", "ωB97M-V_tunnelling_factor_at_the_highest_saddle": [1.8, 1.4, 1.3, 1.2]}, "run_times": ["search over shapes, conformers and spins, with the learned potential OrbMol-v2, 4 runs (6 to 23 atoms): 16 to 249 s each on 4 vCPUs (AMD EPYC).", "ωB97X-D3(BJ) relaxations and vibrations, and single points in four functionals, in PySCF (23 atoms): 2,942 s on 8 vCPUs (Intel Xeon).", "ωB97X-D3(BJ) relaxations and vibrations, and single points in four functionals, in PySCF, 2 runs (6 to 9 atoms): 35 to 117 s each on 4 vCPUs (AMD EPYC).", "ωB97X-D3(BJ) relaxations and vibrations, and single points in four functionals, in PySCF (20 atoms): 1,949 s on 16 vCPUs (AMD EPYC).", "search for a reaction's path, with the learned potential OrbMol-v2, 3 runs (29 atoms): 1,521 to 2,444 s each on 16 vCPUs (AMD EPYC).", "ωB97X-D3(BJ) saddle search and vibrations, and single points in four functionals, in PySCF (29 atoms): 4,043 s on 16 vCPUs (AMD EPYC)."]}